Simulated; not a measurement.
{"title": "Ordered monolayers of R–OH (R = phenyl) on bare Rh(111)", "method": "Plane-wave PAW DFT in VASP 6.6.1, at 0 K with no vibrations. rev-vdW-DF2 relaxed the structures, and r²SCAN+rVV10, optB88-vdW and BEEF-vdW are single points on those. The three vdW-DFs use VASP's recommended PAW datasets at 500 eV, and r²SCAN+rVV10 harder ones at 600 eV. The single points have real-space projectors, a dipole correction and on a metal a finer mesh of k-points than the relaxations. Smearing is Gaussian, of 0.15 eV on a metal and otherwise 0.03, and energies are extrapolated to none. At each density, rigid molecules with extended chains were packed from random starts, the learned potential PET-MAD-S with D3 relaxed and varied the best of those, and DFT relaxed the lowest few. The free molecule is the lowest of up to four conformers, with its chain extended. Where a layer seemed to lie too high it had a further start, which was built from a like layer with another tail or on a like face, or came from a longer search on the potential. Further searches started with a ring lying flat on the face, and at each density also with an upright molecule beside it. That one was free to leave the face.", "known_errors": "This kind of calculation missed our marks against measured monolayers, each of which was compared at its measured density, or else at the one with the lowest energy per molecule. For 33 layers the change of work function was off by 0.5 to 0.6 eV (69 to 87%, by the functional), mostly too negative, which is about as poor as guessing one value. Only 8 of those were measured from a clean face, and there rev-vdW-DF2 was off by 0.4 eV (56%). The tilts of 22 were off by 23° (109%), mostly too large. The thicknesses of 13 were off by 18%, and the densities of 18 by 19%, both mostly too small. The energies are unchecked. A second, harder search of 55 random layers found a packing over 0.1 eV lower for 3 of them, by up to 0.3 eV (16%). It moved their changes of work function, which depend strongly on the packing, by about 0.14 eV (12%) on average, and by up to 1.6 eV. Finer k-points moved 16 layers' energies by at most 0.02 eV (0.3% on average). The layer is a perfect crystal with at most three molecules in its cell, on a flat face. So small a cell can space the heads unevenly, which overstates a layer's crowding. A real layer has disordered chains, domains and pinholes, and may rebuild the face, as thiolates do on Cu, Ag and Au by binding adatoms. The search started from the stated form of the head, with acidic protons free to move, so another form may be lower. No barrier to forming the layer, or to its falling apart, was calculated. The energies leave out the entropy that a gas loses on binding, and any solvent, so they don't by themselves say which density forms. ", "face": {"name": "bare Rh(111)", "made": "The slab was cut from the bulk crystal, with 4 atomic layers. The lowest 2 are held at the bulk's places. It keeps the lattice constants of r²SCAN+rVV10, and was relaxed again in each layer's own cell.", "caveat": "In r²SCAN+rVV10 this slab is slightly lower with weak magnetic moments, which are probably an artefact of the functional."}, "molecule": {"formula": "C₆H₆O", "smiles": "Oc1ccccc1", "R": "phenyl"}, "equation": "R–OH → RO* + ½ H₂", "notation": "* marks what is on the face, and a negative energy is downhill from the clean face and the gas. A tilt is from the face's normal, and the thickness runs from the clean face's highest atom to each molecule's highest, both other than H, and is averaged over the cell's molecules. The change of work function is that of the vacuum level over the face, against that under the slab.", "layers": [{"molecules_per_nm²": 4.6, "area_per_molecule_Å²": 21.7, "molecules_in_the_cell": 2, "k_points": "7×7", "energy_of_the_equation_per_molecule_eV": {"rev-vdW-DF2": -0.75, "r²SCAN+rVV10": -0.87, "optB88-vdW": -0.81, "BEEF-vdW": -0.21}, "energy_per_area_in_rev-vdW-DF2_eV_per_nm²": -3.5, "work_function_of_the_clean_slab_eV": {"rev-vdW-DF2": 5.46, "r²SCAN+rVV10": 5.25, "optB88-vdW": 5.45, "BEEF-vdW": 5.36}, "tilt_of_each_tail_degrees": [87, 75], "thickness_Å": 3.8, "each_molecule's_bonds_to_the_face_Å": ["O–Rh 2.09, C–Rh 2.14, C–Rh 2.14, C–Rh 2.20, C–Rh 2.21, C–Rh 2.27, C–Rh 2.30", "none"], "packings_relaxed_with_the_potential": 51, "doubts": ["Some of these results are doubtful; see the notes after them."], "notes_on_the_results": {"doubts": ["Not every molecule has a bond to the face, going by distances.", "A ring has leant over, and binds the metal through its own carbons, so its values are unlike an upright layer's, which in BEEF-vdW is often the lower.", "A run with spin in rev-vdW-DF2, on the relaxations' k-points, kept 0.7 μB a cell, which the values leave out."]}}, {"molecules_per_nm²": 4.02, "area_per_molecule_Å²": 24.9, "molecules_in_the_cell": 2, "k_points": "6×6", "energy_of_the_equation_per_molecule_eV": {"rev-vdW-DF2": -1.21, "r²SCAN+rVV10": -1.44, "optB88-vdW": -1.22, "BEEF-vdW": -0.42}, "energy_per_area_in_rev-vdW-DF2_eV_per_nm²": -4.9, "change_of_work_function_eV": {"rev-vdW-DF2": -0.91, "r²SCAN+rVV10": -0.78, "optB88-vdW": -0.84, "BEEF-vdW": -0.69}, "work_function_of_the_clean_slab_eV": {"rev-vdW-DF2": 5.45, "r²SCAN+rVV10": 5.24, "optB88-vdW": 5.45, "BEEF-vdW": 5.36}, "tilt_of_each_tail_degrees": [87, 32], "thickness_Å": 3.9, "each_molecule's_bonds_to_the_face_Å": ["O–Rh 2.10, C–Rh 2.14, C–Rh 2.14, C–Rh 2.19, C–Rh 2.24, C–Rh 2.29, C–Rh 2.29", "O–Rh 2.03"], "packings_relaxed_with_the_potential": 61, "doubts": ["Some of these results are doubtful; see the notes after them."], "notes_on_the_results": {"doubts": ["A ring has leant over, and binds the metal through its own carbons, so its values are unlike an upright layer's, which in BEEF-vdW is often the lower."]}}, {"molecules_per_nm²": 3.22, "area_per_molecule_Å²": 31.1, "molecules_in_the_cell": 2, "k_points": "6×5", "energy_of_the_equation_per_molecule_eV": {"rev-vdW-DF2": -1.4, "r²SCAN+rVV10": -1.66, "optB88-vdW": -1.38, "BEEF-vdW": -0.54}, "energy_per_area_in_rev-vdW-DF2_eV_per_nm²": -4.5, "change_of_work_function_eV": {"rev-vdW-DF2": -1.24, "r²SCAN+rVV10": -1.15, "optB88-vdW": -1.18, "BEEF-vdW": -1.04}, "work_function_of_the_clean_slab_eV": {"rev-vdW-DF2": 5.46, "r²SCAN+rVV10": 5.25, "optB88-vdW": 5.47, "BEEF-vdW": 5.37}, "tilt_of_each_tail_degrees": [87, 56], "thickness_Å": 3.5, "each_molecule's_bonds_to_the_face_Å": ["O–Rh 2.10, C–Rh 2.14, C–Rh 2.15, C–Rh 2.20, C–Rh 2.20, C–Rh 2.24, C–Rh 2.26", "O–Rh 2.06, C–Rh 2.24"], "packings_relaxed_with_the_potential": 50, "DFT's_other_packings_above_it_eV_per_molecule": [0.05], "doubts": ["Some of these results are doubtful; see the notes after them."], "notes_on_the_results": {"doubts": ["A ring has leant over, and binds the metal through its own carbons, so its values are unlike an upright layer's, which in BEEF-vdW is often the lower."]}}], "between_the_densities": {"molecules_per_nm²_with_the_lowest_energy_per_molecule": {"rev-vdW-DF2": 3.22, "r²SCAN+rVV10": 3.22, "optB88-vdW": 3.22, "BEEF-vdW": 3.22}, "one_density_is_within_0.05_eV_of_the_lowest_in_every_method": true, "energy_of_each_added_molecule_eV": {"from 3.22 to 4.02 per nm²": {"rev-vdW-DF2": -0.4, "r²SCAN+rVV10": -0.6, "optB88-vdW": -0.6, "BEEF-vdW": 0.1}}, "note": "An added molecule's energy is a small difference between two layers, which magnifies their errors several times."}, "structure_of_one_layer": {"molecules_per_nm²": 4.02, "cell_Å": [[-6.696, 2.32, 0.0], [-1.339, -6.959, 0.0], [0.0, 0.0, 30.0]], "atoms_Å": ["Rh -1.34 -5.41 1.00 held", "Rh -6.70 -3.87 3.19 held", "Rh -5.36 -4.66 5.38", "Rh -4.05 -5.38 7.65", "Rh -4.02 -5.41 1.00 held", "Rh -2.68 -6.19 3.19 held", "Rh -0.00 0.01 5.39", "Rh -5.38 1.51 7.62", "Rh -6.70 -0.77 1.00 held", "Rh -5.36 -1.55 3.19 held", "Rh -4.01 -2.33 5.33", "Rh -2.69 -3.07 7.55", "Rh -2.68 -3.09 1.00 held", "Rh -1.34 -3.87 3.19 held", "Rh -6.70 -2.33 5.34", "Rh -5.35 -3.11 7.48", "Rh -5.36 -3.09 1.00 held", "Rh -4.02 -3.87 3.19 held", "Rh -2.69 -4.65 5.41", "Rh -1.31 -5.39 7.57", "Rh -5.36 1.55 1.00 held", "Rh -4.02 0.77 3.19 held", "Rh -2.67 0.01 5.37", "Rh -1.36 -0.75 7.61", "Rh -1.34 -0.77 1.00 held", "Rh -6.70 0.77 3.19 held", "Rh -5.36 -0.00 5.34", "Rh -4.01 -0.78 7.47", "Rh -4.02 -0.77 1.00 held", "Rh -2.68 -1.55 3.19 held", "Rh -1.34 -2.32 5.34", "Rh -6.65 -0.80 7.51", "O -1.01 -4.93 9.60", "C -0.88 -3.61 9.56", "C -2.11 -2.81 9.59", "C -1.96 -1.38 9.67", "C -0.69 -0.74 9.70", "C 0.54 -1.51 9.66", "C 0.42 -2.96 9.61", "H -2.95 -3.27 10.12", "H -2.82 -0.79 10.00", "H -0.63 0.30 10.03", "H 1.42 -1.09 10.16", "H 1.27 -3.57 9.94", "O -4.12 -5.64 9.66", "C -4.31 -4.90 10.75", "C -5.21 -3.82 10.81", "C -5.39 -3.11 12.00", "C -4.68 -3.45 13.15", "C -3.79 -4.53 13.10", "C -3.60 -5.25 11.93", "H -5.79 -3.57 9.92", "H -6.12 -2.29 12.03", "H -4.82 -2.89 14.08", "H -3.22 -4.81 14.00", "H -2.90 -6.09 11.90"]}, "run_times": ["rev-vdW-DF2 relaxation of a molecule in VASP, with the learned potential PET-MAD-S choosing the steps (13 atoms): 161 s on 32 vCPUs (AMD EPYC).", "single points of a molecule in VASP, in rev-vdW-DF2, optB88-vdW, BEEF-vdW (13 atoms): 359 s on 32 vCPUs (AMD EPYC).", "single points of a molecule in VASP, in r²SCAN+rVV10 (13 atoms): 249 s on 32 vCPUs (AMD EPYC).", "rev-vdW-DF2 relaxation of a molecule in VASP, with the learned potential PET-MAD-S choosing the steps (2 atoms): 160 s on 8 vCPUs (AMD EPYC).", "single points of a molecule in VASP, in rev-vdW-DF2, optB88-vdW, BEEF-vdW (2 atoms): 206 s on 8 vCPUs (AMD EPYC).", "single points of a molecule in VASP, in r²SCAN+rVV10 (2 atoms): 183 s on 8 vCPUs (AMD EPYC).", "search over packings with the learned potential PET-MAD-S and D3, 7 runs (52 to 64 atoms): 229 to 538 s each on 32 vCPUs (AMD EPYC, Intel Xeon).", "rev-vdW-DF2 relaxation in VASP, with the learned potential PET-MAD-S choosing the steps, 11 runs (52 to 64 atoms): 1,429 to 7,189 s each on 32 vCPUs (AMD EPYC, Intel Xeon).", "rev-vdW-DF2 relaxation in VASP, with the learned potential PET-MAD-S choosing the steps, 14 runs (20 to 40 atoms): 1,011 to 4,337 s each on 16 vCPUs (AMD EPYC, Intel Xeon).", "single points in VASP, in rev-vdW-DF2, optB88-vdW, BEEF-vdW, 4 runs (52 to 64 atoms): 3,438 to 6,292 s each on 32 vCPUs (AMD EPYC, Intel Xeon).", "single points in VASP, in r²SCAN+rVV10, 6 runs (28 to 64 atoms): 5,318 to 10,711 s each on 32 vCPUs (AMD EPYC, Intel Xeon).", "single points in VASP, in rev-vdW-DF2, with spin, 3 runs (52 to 64 atoms): 1,131 to 2,151 s each on 32 vCPUs (AMD EPYC, Intel Xeon).", "single points in VASP, in rev-vdW-DF2, optB88-vdW, BEEF-vdW, 4 runs (28 to 40 atoms): 4,200 to 6,855 s each on 16 vCPUs (AMD EPYC).", "search over packings with the learned potential PET-MAD-S and D3, 2 runs (32 atoms): 100 to 186 s each on 16 vCPUs (AMD EPYC, Intel Xeon)."]}